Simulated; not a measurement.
{"material": "Fm-3m InTe(100) on P2₁ HfZrO₄(001) [ferroelectric hafnia (100)]", "family": "metals on semiconductors and insulators", "design": {"substrate": "HfZrO4 P2_1", "film": "InTe", "fit": 1}, "method": "One abrupt interface between two stoichiometric slabs in vacuum, at 0 K, with the film strained to the substrate. Indices are on the axes of each space group's standard setting. Each crystal was relaxed beforehand in r²SCAN+rVV10 in VASP. The learned potential PET-MAD ranked its faces and endings, and with D3 chose the arrangement, and but for magnetic metals and some other magnets set the film's thinning and inner displacements and each slab's far face, which DFT holds as they are. r²SCAN+rVV10 in our DFT code (PAW, 480 eV, dipole correction) relaxed up to 6 Å on each side of the interface, and the same atoms of each slab alone, for up to three pairs of endings. The values are those of the pair with the highest work of separation less the cost of its two cuts, which is the potential's less what the bare slabs gain in DFT. Band edges are those of the unstrained bulk crystals in HSE06, plus any spin–orbit shift from r²SCAN in VASP, lined up by the atoms' potentials in each slab's middle, and followed to the interface along any field there.", "check_against_measurements": {"summary": "The barriers were compared with published measurements on 249 pairs, whatever face was measured and with a pair's two barriers related by its measured gap, and were 0.45 eV off for electrons and 0.53 for holes (root mean square), with the largest misses on wide gaps. Their differences between two substrates under one metal beat predicting none, though for electrons only narrowly without the gaps of over 5 eV, but those between two metals on one substrate didn't: they were 0.44 eV off against 0.38, though 70% of those measured at 0.2 eV or more had the right sign. The works were compared with those of 62 pairs, mostly from liquid drops on ceramics or glass and then raised by 28% (the median by which the solid metals' calculated surface energies exceed their liquids' measured surface tensions), and were 0.76 J/m² too high on average, most of all on nitrides, SiC and diamond, and their differences were worse than predicting none (1.04 against 0.54 J/m²). The dipole is unchecked. Where two metals' barriers were calculated to differ by 0.65 eV or more, the measured difference was typically a third of that, so a ranking of metals is the calculation's, and may not hold in real contacts. The 25 electron barriers that were calculated at 0.6 eV or less, with 1.5 eV or more for holes, were 0.5 eV too low on average. About a fifth of the library was added after this comparison: most of its magnets, ordered alloys and semimetals, every crystal of over 24 atoms, and those with Pr, Nd or a noble gas. Eleven electron barriers with those metals, seven of them Cr's, were then 0.77 eV off, or 0.43 without Cr on BN, which was 2.2 eV too low. Three more were stopped unfinished.", "properties": {"electron barrier": {"bar": "missed, with an error in a change of substrate of 0.63 eV, against a bar of 0.40 and 1.31 for predicting no change", "least_change_taken_as_resolved": "0.65 eV"}, "hole barrier": {"bar": "missed, with an error in a change of substrate of 0.80 eV, against a bar of 0.40 and 1.71 for predicting no change", "least_change_taken_as_resolved": "0.8 eV"}}, "failed": {"a barrier's change between two metals on one substrate": "an error of 0.44 eV, against a bar of 0.40 and 0.38 for predicting no change", "work of separation": "an error in a change of 1.04 J/m², against a bar of 0.45 and 0.54 for predicting no change"}}, "known_limit": "Against measurements of liquid metals on crystals with a gap, this method's works of separation did worse than predicting no change. They are those of ideal, clean faces, and can be many times the measured ones, above all on diamond, SiC and nitrides.", "warnings": ["Under this face, HfZrO₄'s ordered cell has planes with unlike shares of Hf and Zr, where a random alloy's are alike. So its bare levels and the values belong to this ordering and ending, and needn't be the alloy's.", "HfZrO₄ is a small ordered cell, which stands for a crystal whose mixed atoms are usually disordered. Its gap and band edges may differ from a random one's by a few tenths of an eV.", "Nothing tests how far the two crystals would react in time, or whether this interface could be grown. Other faces, endings or oxygen contents can give very different values."], "caution": "Some of these results are doubtful; see the notes after them.", "substrate": {"formula": "HfZrO4", "space_group": "P2_1", "lattice_lengths_A": [5.039, 5.06, 5.247], "face": "(001)", "cells_in_the_ending": 1, "outer_planes_before_relaxing": "O, O at 0.5 Å, Hf at 1.0 Å, Hf at 1.4 Å (the cut goes through a plane of O₂, and leaves it partly filled, with O)", "on_the_relaxed_bare_face": "each element's outermost atom lies at a depth of 0.0 Å for O, 0.9 Å for Hf and 3.5 Å for Zr", "hse06_gap_eV": 5.72, "r2scan_rvv10_gap_without_spin_orbit_coupling_eV": 4.6, "spin_orbit_coupling_included": true, "bare_ionisation_energy_eV": 8.74, "bare_electron_affinity_eV": 3.02}, "film": {"formula": "InTe", "space_group": "Fm-3m", "lattice_lengths_A": [6.197, 6.197, 6.197], "face": "(100)", "cells_in_the_ending": 1, "outer_planes_before_relaxing": "InTe, InTe at 3.1 Å", "on_the_relaxed_bare_face": "each element's outermost atom lies at a depth of 0.0 Å for Te and 0.2 Å for In", "note": "The lattice lengths are the unstrained crystal's, and the bare levels the strained film's.", "bare_work_function_eV": 4.49}, "fit": "5 cells of InTe(100) on 4 of HfZrO₄(001), with [031] along [100], in 102.0 Å² and 232 atoms; the film is strained by +3.3% and +2.9% in the plane and −1.6% along its normal", "values": {"electron_barrier_eV": 1.82, "hole_barrier_eV": 3.9, "work_of_separation_J_per_m2": 0.49, "shortest_distance_across_A": 2.35, "interface_dipole_eV": -0.34}, "standard_errors": {}, "definitions": {"electron_barrier_eV": "The substrate's conduction edge less the Fermi level.", "hole_barrier_eV": "The Fermi level less the substrate's valence edge.", "work_of_separation_J_per_m2": "The energy to part the interface into two relaxed slabs, with the film still strained.", "shortest_distance_across_A": "The shortest distance between an atom of the substrate and one of the film.", "interface_dipole_eV": "How far joining raises the film's levels against the substrate's, from where a common vacuum level puts them."}, "search": ["the learned potential PET-MAD, with D3's dispersion, relaxed 32 placings of 2 pairs of endings, and has a work of separation of 0.56 J/m² for this one", "HfZrO₄ ends, before relaxing and in one cell of its face, in O, O at 0.5 Å, Hf at 1.0 Å, Hf at 1.4 Å (the cut goes through a plane of O₂, and leaves it partly filled, with O)", "InTe ends, before relaxing and in one cell of its face, in InTe, InTe at 3.1 Å", "HfZrO₄'s indices are on its ordered cell's axes, and its (001) is the (100) face of its parent ferroelectric hafnia"], "other_endings": ["in the same DFT with HfZrO₄ ending in O, O at 0.5 Å, Zr at 1.1 Å, Zr at 1.4 Å (the cut goes through a plane of O₂, and leaves it partly filled, with O), which ranks 0.05 J/m² behind: electron barrier 1.88 eV, hole barrier 3.84 eV, dipole −0.18 eV and work of separation 0.44 J/m², with a bare ionisation energy of 8.51 eV for HfZrO₄ and In–O nearest across (its joined cell's furthest atom, of In, moved 1.98 Å; less sure, for a rearranged joined cell)"], "bonding": "shortest distance across 2.35 Å (In–O, the film's atom first); contacts within 1.17 times their covalent radii and 0.7 Å of both atoms' shortest: In–O 2.0 per nm² at 2.35–2.36 Å, Te–Hf 3.9 per nm² at 3.09–3.49 Å", "structure": {"cell_A": [[10.079, 0.0, 0.0], [0.0, 10.121, 0.0], [0.0, 0.0, 46.08]], "symbols": "O O Zr Zr O O O O Hf Hf O O O O Zr Zr O O O O Hf Hf O O O O Zr Zr O O O O Hf Hf O O O O Zr Zr O O O O Hf Hf O O O O Zr Zr O O O O Hf Hf O O O O Zr Zr O O O O Hf Hf O O O O Zr Zr O O O O Hf Hf O O O O Zr Zr O O O O Hf Hf O O O O Zr Zr O O O O Hf Hf O O O O Zr Zr O O O O Hf Hf O O O O Zr Zr O O O O Hf Hf O O O O Zr Zr O O O O Hf Hf O O O O Zr Zr O O O O Hf Hf O O O O Zr Zr O O O O Hf Hf O O O O Zr Zr O O O O Hf Hf O O O O Zr Zr O O O O Hf Hf O O In Te In Te In Te In Te In Te In Te In Te In Te In Te In Te In Te In Te In Te In Te In Te In Te In Te In Te In Te In Te", "substrate_atoms": 192, "positions_from_the_learned_potential_A": [[10.05, 1.25, 6.96], [2.55, 3.94, 7.14], [3.82, 2.53, 7.92], [1.22, 5.11, 8.07], [2.29, 1.61, 8.77], [4.96, 3.79, 9.04], [4.92, 1.27, 9.57], [2.31, 4.19, 9.89], [1.2, 2.53, 10.5], [3.86, 5.08, 10.81], [2.83, 1.75, 11.39], [0.19, 3.79, 11.8], [0.18, 1.27, 12.12], [2.89, 4.36, 12.6], [3.86, 2.51, 13.13], [1.18, 5.04, 13.46], [2.14, 1.83, 13.99], [4.84, 3.78, 14.54], [4.83, 1.25, 14.71], [2.17, 4.34, 15.23], [1.16, 2.52, 15.75], [3.87, 5.05, 16.09], [2.86, 1.8, 16.61], [0.2, 3.78, 17.14], [0.19, 1.25, 17.31], [2.9, 4.36, 17.85], [3.86, 2.51, 18.38], [1.18, 5.04, 18.71], [2.14, 1.83, 19.24], [4.84, 3.78, 19.78], [4.83, 1.25, 19.95], [2.17, 4.34, 20.48], [1.16, 2.52, 21.0], [3.87, 5.05, 21.34], [2.86, 1.8, 21.86], [0.2, 3.79, 22.38], [0.18, 1.26, 22.66], [2.87, 4.32, 23.12], [3.82, 2.52, 23.65], [1.19, 5.05, 23.94], [2.25, 1.7, 24.64], [4.95, 3.66, 24.98], [4.93, 1.13, 25.53], [2.36, 4.1, 25.76], [1.24, 2.55, 26.36], [3.83, 4.99, 26.68], [2.44, 1.3, 27.42], [0.03, 3.89, 27.58], [10.05, 6.31, 6.96], [2.55, 9.0, 7.14], [3.82, 7.59, 7.92], [1.22, 0.05, 8.07], [2.29, 6.67, 8.77], [4.96, 8.85, 9.04], [4.92, 6.33, 9.57], [2.31, 9.25, 9.89], [1.2, 7.59, 10.5], [3.86, 0.02, 10.81], [2.83, 6.81, 11.39], [0.19, 8.85, 11.8], [0.18, 6.33, 12.12], [2.89, 9.42, 12.6], [3.86, 7.57, 13.13], [1.18, 10.1, 13.46], [2.14, 6.89, 13.99], [4.84, 8.84, 14.54], [4.83, 6.31, 14.71], [2.17, 9.4, 15.23], [1.16, 7.58, 15.75], [3.87, 10.11, 16.09], [2.86, 6.87, 16.61], [0.2, 8.84, 17.14], [0.19, 6.31, 17.31], [2.9, 9.42, 17.85], [3.86, 7.57, 18.38], [1.18, 10.1, 18.71], [2.14, 6.89, 19.24], [4.84, 8.84, 19.78], [4.83, 6.31, 19.95], [2.17, 9.4, 20.48], [1.16, 7.58, 21.0], [3.87, 10.11, 21.34], [2.86, 6.87, 21.86], [0.19, 8.85, 22.37], [0.18, 6.31, 22.63], [2.86, 9.37, 23.11], [3.82, 7.57, 23.63], [1.2, 10.11, 23.96], [2.19, 6.8, 24.54], [4.9, 8.78, 24.96], [4.88, 6.18, 25.42], [2.29, 9.22, 25.8], [1.22, 7.62, 26.32], [3.9, 9.96, 26.67], [2.55, 6.45, 27.22], [9.9, 8.7, 27.5], [5.01, 1.25, 6.96], [7.59, 3.94, 7.14], [8.86, 2.53, 7.92], [6.26, 5.11, 8.07], [7.33, 1.61, 8.77], [10.0, 3.79, 9.04], [9.96, 1.27, 9.57], [7.35, 4.19, 9.89], [6.24, 2.53, 10.5], [8.9, 5.08, 10.81], [7.87, 1.75, 11.39], [5.23, 3.79, 11.8], [5.22, 1.27, 12.12], [7.93, 4.36, 12.6], [8.9, 2.51, 13.13], [6.21, 5.04, 13.46], [7.18, 1.83, 13.99], [9.88, 3.78, 14.54], [9.87, 1.25, 14.71], [7.21, 4.34, 15.23], [6.2, 2.52, 15.75], [8.91, 5.05, 16.09], [7.9, 1.8, 16.61], [5.24, 3.78, 17.14], [5.23, 1.25, 17.31], [7.93, 4.36, 17.85], [8.9, 2.51, 18.38], [6.22, 5.04, 18.71], [7.18, 1.83, 19.24], [9.88, 3.78, 19.78], [9.87, 1.25, 19.95], [7.21, 4.34, 20.48], [6.2, 2.52, 21.0], [8.91, 5.05, 21.34], [7.9, 1.8, 21.86], [5.22, 3.78, 22.37], [5.2, 1.25, 22.67], [7.9, 4.29, 23.08], [8.87, 2.54, 23.65], [6.19, 4.97, 23.94], [7.29, 1.63, 24.55], [10.01, 3.76, 24.97], [9.98, 1.26, 25.44], [7.39, 4.05, 25.63], [6.31, 2.47, 26.31], [8.85, 5.03, 26.48], [7.7, 1.42, 27.26], [5.31, 3.79, 27.57], [5.01, 6.31, 6.96], [7.59, 9.0, 7.14], [8.86, 7.59, 7.92], [6.26, 0.05, 8.07], [7.33, 6.67, 8.77], [10.0, 8.85, 9.04], [9.96, 6.33, 9.57], [7.35, 9.25, 9.89], [6.24, 7.59, 10.5], [8.9, 0.02, 10.81], [7.87, 6.81, 11.39], [5.23, 8.85, 11.8], [5.22, 6.33, 12.12], [7.93, 9.42, 12.6], [8.9, 7.57, 13.13], [6.21, 10.1, 13.46], [7.18, 6.89, 13.99], [9.88, 8.84, 14.54], [9.87, 6.31, 14.71], [7.21, 9.4, 15.23], [6.2, 7.58, 15.75], [8.91, 10.11, 16.09], [7.9, 6.87, 16.61], [5.24, 8.84, 17.14], [5.23, 6.31, 17.31], [7.93, 9.42, 17.85], [8.9, 7.57, 18.38], [6.22, 10.1, 18.71], [7.18, 6.89, 19.24], [9.88, 8.84, 19.78], [9.87, 6.31, 19.95], [7.21, 9.4, 20.48], [6.2, 7.58, 21.0], [8.91, 10.11, 21.34], [7.9, 6.87, 21.86], [5.22, 8.84, 22.37], [5.21, 6.3, 22.64], [7.88, 9.35, 23.09], [8.88, 7.59, 23.62], [6.2, 10.06, 23.94], [7.26, 6.71, 24.51], [9.96, 8.85, 24.93], [9.94, 6.31, 25.39], [7.29, 9.18, 25.72], [6.26, 7.52, 26.23], [8.85, 10.08, 26.49], [7.61, 6.44, 27.2], [4.89, 8.37, 27.49], [1.61, 7.85, 38.92], [2.61, 0.76, 39.12], [2.62, 0.77, 36.06], [1.6, 7.85, 35.91], [1.56, 7.89, 32.85], [2.52, 0.88, 32.93], [2.42, 1.08, 29.76], [1.86, 8.25, 30.0], [3.62, 3.8, 38.92], [4.63, 6.83, 39.12], [4.63, 6.84, 36.06], [3.62, 3.8, 35.91], [3.45, 3.86, 32.87], [4.65, 6.73, 33.02], [4.74, 7.41, 29.71], [2.96, 4.27, 29.71], [7.65, 5.82, 38.92], [8.66, 8.86, 39.12], [8.66, 8.86, 36.06], [7.65, 5.82, 35.91], [7.54, 5.67, 32.96], [8.68, 8.74, 33.03], [8.89, 8.45, 29.66], [7.63, 5.53, 30.06], [9.67, 1.77, 38.92], [0.6, 4.81, 39.12], [0.6, 4.82, 36.06], [9.66, 1.77, 35.91], [9.54, 1.56, 32.87], [0.51, 4.9, 32.93], [0.08, 4.22, 29.87], [9.61, 1.46, 29.93], [5.64, 9.87, 38.92], [6.64, 2.79, 39.12], [6.65, 2.79, 36.06], [5.63, 9.87, 35.91], [5.56, 9.86, 32.77], [6.62, 2.79, 32.92], [5.71, 3.38, 29.77], [5.28, 0.61, 29.39]], "relaxed_positions_A": [[10.05, 1.25, 6.96], [2.55, 3.94, 7.14], [3.82, 2.53, 7.92], [1.22, 5.11, 8.07], [2.29, 1.61, 8.77], [4.96, 3.79, 9.04], [4.92, 1.27, 9.57], [2.31, 4.19, 9.89], [1.2, 2.53, 10.5], [3.86, 5.08, 10.81], [2.83, 1.75, 11.39], [0.19, 3.79, 11.8], [0.18, 1.27, 12.12], [2.89, 4.36, 12.6], [3.86, 2.51, 13.13], [1.18, 5.04, 13.46], [2.14, 1.83, 13.99], [4.84, 3.78, 14.54], [4.83, 1.25, 14.71], [2.17, 4.34, 15.23], [1.16, 2.52, 15.75], [3.87, 5.05, 16.09], [2.86, 1.8, 16.61], [0.2, 3.78, 17.14], [0.19, 1.25, 17.31], [2.9, 4.36, 17.85], [3.86, 2.51, 18.38], [1.18, 5.04, 18.71], [2.14, 1.83, 19.24], [4.84, 3.78, 19.78], [4.83, 1.25, 19.95], [2.17, 4.34, 20.48], [1.16, 2.52, 21.0], [3.87, 5.05, 21.34], [2.86, 1.8, 21.86], [0.21, 3.79, 22.36], [0.17, 1.26, 22.64], [2.89, 4.32, 23.1], [3.84, 2.53, 23.68], [1.21, 5.04, 23.96], [2.2, 1.77, 24.57], [4.93, 3.73, 24.96], [4.92, 1.19, 25.43], [2.35, 4.13, 25.77], [1.22, 2.58, 26.43], [3.84, 5.01, 26.69], [2.57, 1.39, 27.25], [0.07, 4.03, 27.57], [10.05, 6.31, 6.96], [2.55, 9.0, 7.14], [3.82, 7.59, 7.92], [1.22, 0.05, 8.07], [2.29, 6.67, 8.77], [4.96, 8.85, 9.04], [4.92, 6.33, 9.57], [2.31, 9.25, 9.89], [1.2, 7.59, 10.5], [3.86, 0.02, 10.81], [2.83, 6.81, 11.39], [0.19, 8.85, 11.8], [0.18, 6.33, 12.12], [2.89, 9.42, 12.6], [3.86, 7.57, 13.13], [1.18, 10.1, 13.46], [2.14, 6.89, 13.99], [4.84, 8.84, 14.54], [4.83, 6.31, 14.71], [2.17, 9.4, 15.23], [1.16, 7.58, 15.75], [3.87, 10.11, 16.09], [2.86, 6.87, 16.61], [0.2, 8.84, 17.14], [0.19, 6.31, 17.31], [2.9, 9.42, 17.85], [3.86, 7.57, 18.38], [1.18, 10.1, 18.71], [2.14, 6.89, 19.24], [4.84, 8.84, 19.78], [4.83, 6.31, 19.95], [2.17, 9.4, 20.48], [1.16, 7.58, 21.0], [3.87, 10.11, 21.34], [2.86, 6.87, 21.86], [0.2, 8.85, 22.34], [0.18, 6.31, 22.62], [2.88, 9.39, 23.09], [3.85, 7.59, 23.65], [1.22, 10.14, 23.97], [2.2, 6.81, 24.5], [4.95, 8.82, 24.89], [4.9, 6.23, 25.43], [2.32, 9.23, 25.73], [1.25, 7.63, 26.3], [3.89, 10.07, 26.63], [2.59, 6.5, 27.2], [10.01, 8.64, 27.45], [5.01, 1.25, 6.96], [7.59, 3.94, 7.14], [8.86, 2.53, 7.92], [6.26, 5.11, 8.07], [7.33, 1.61, 8.77], [10.0, 3.79, 9.04], [9.96, 1.27, 9.57], [7.35, 4.19, 9.89], [6.24, 2.53, 10.5], [8.9, 5.08, 10.81], [7.87, 1.75, 11.39], [5.23, 3.79, 11.8], [5.22, 1.27, 12.12], [7.93, 4.36, 12.6], [8.9, 2.51, 13.13], [6.21, 5.04, 13.46], [7.18, 1.83, 13.99], [9.88, 3.78, 14.54], [9.87, 1.25, 14.71], [7.21, 4.34, 15.23], [6.2, 2.52, 15.75], [8.91, 5.05, 16.09], [7.9, 1.8, 16.61], [5.24, 3.78, 17.14], [5.23, 1.25, 17.31], [7.93, 4.36, 17.85], [8.9, 2.51, 18.38], [6.22, 5.04, 18.71], [7.18, 1.83, 19.24], [9.88, 3.78, 19.78], [9.87, 1.25, 19.95], [7.21, 4.34, 20.48], [6.2, 2.52, 21.0], [8.91, 5.05, 21.34], [7.9, 1.8, 21.86], [5.24, 3.79, 22.35], [5.21, 1.25, 22.63], [7.92, 4.32, 23.08], [8.89, 2.56, 23.67], [6.22, 5.02, 23.96], [7.27, 1.71, 24.52], [10.0, 3.78, 24.96], [9.97, 1.26, 25.47], [7.38, 4.11, 25.65], [6.29, 2.52, 26.32], [8.84, 5.1, 26.51], [7.63, 1.45, 27.24], [5.29, 3.8, 27.57], [5.01, 6.31, 6.96], [7.59, 9.0, 7.14], [8.86, 7.59, 7.92], [6.26, 0.05, 8.07], [7.33, 6.67, 8.77], [10.0, 8.85, 9.04], [9.96, 6.33, 9.57], [7.35, 9.25, 9.89], [6.24, 7.59, 10.5], [8.9, 0.02, 10.81], [7.87, 6.81, 11.39], [5.23, 8.85, 11.8], [5.22, 6.33, 12.12], [7.93, 9.42, 12.6], [8.9, 7.57, 13.13], [6.21, 10.1, 13.46], [7.18, 6.89, 13.99], [9.88, 8.84, 14.54], [9.87, 6.31, 14.71], [7.21, 9.4, 15.23], [6.2, 7.58, 15.75], [8.91, 10.11, 16.09], [7.9, 6.87, 16.61], [5.24, 8.84, 17.14], [5.23, 6.31, 17.31], [7.93, 9.42, 17.85], [8.9, 7.57, 18.38], [6.22, 10.1, 18.71], [7.18, 6.89, 19.24], [9.88, 8.84, 19.78], [9.87, 6.31, 19.95], [7.21, 9.4, 20.48], [6.2, 7.58, 21.0], [8.91, 10.11, 21.34], [7.9, 6.87, 21.86], [5.23, 8.85, 22.33], [5.21, 6.31, 22.63], [7.91, 9.36, 23.07], [8.91, 7.59, 23.65], [6.25, 10.1, 23.94], [7.26, 6.77, 24.5], [9.97, 8.88, 24.9], [9.94, 6.33, 25.36], [7.33, 9.24, 25.74], [6.25, 7.61, 26.26], [8.91, 10.09, 26.61], [7.63, 6.54, 27.18], [4.86, 8.48, 27.43], [1.46, 7.78, 38.94], [2.47, 0.69, 39.13], [2.47, 0.7, 36.08], [1.45, 7.78, 35.93], [1.36, 7.83, 32.92], [2.36, 0.85, 32.93], [2.45, 0.58, 30.1], [1.68, 7.94, 30.08], [3.48, 3.73, 38.94], [4.48, 6.76, 39.13], [4.49, 6.77, 36.08], [3.47, 3.73, 35.93], [3.33, 3.9, 32.91], [4.55, 6.7, 32.97], [4.58, 7.15, 29.73], [3.0, 4.38, 29.74], [7.51, 5.75, 38.94], [8.51, 8.79, 39.13], [8.52, 8.79, 36.08], [7.5, 5.75, 35.93], [7.46, 5.63, 32.94], [8.49, 8.61, 32.82], [8.37, 8.51, 29.65], [7.66, 5.34, 29.98], [9.52, 1.7, 38.94], [0.45, 4.74, 39.13], [0.45, 4.75, 36.08], [9.52, 1.7, 35.93], [9.3, 1.57, 32.78], [0.42, 4.86, 32.97], [0.12, 4.06, 29.92], [9.92, 1.3, 29.38], [5.49, 9.8, 38.94], [6.5, 2.72, 39.13], [6.5, 2.72, 36.08], [5.49, 9.8, 35.93], [5.4, 9.79, 32.82], [6.18, 2.84, 32.82], [5.61, 3.33, 29.86], [5.22, 0.61, 29.33]], "largest_force_eV_per_A": 0.077}, "notes_on_the_results": {"warnings": ["HfZrO₄'s bare levels, and so the dipole, are those of its partly filled plane, and may be far from a real surface's. So may the line-up, where the crystals hardly bond."]}, "run_times": ["structure search with the learned potential PET-MAD and D3 (232 atoms): 526 s on 16 vCPUs (AMD EPYC).", "r²SCAN+rVV10 potentials and edges of a bulk crystal in our DFT code (12 atoms): 9 s on 16 vCPUs (AMD EPYC).", "HSE06 band edges of a bulk crystal in our DFT code (12 atoms): 15 s on 16 vCPUs (Intel Xeon).", "r²SCAN+rVV10 relaxation of a slab in our DFT code, 5 runs (40 to 232 atoms): 133 to 3,446 s each on 16 vCPUs (Intel Xeon).", "r²SCAN+rVV10 single point of a slab in our DFT code, 2 runs (232 atoms): 358 to 615 s each on 60 vCPUs (AMD EPYC, Intel Xeon).", "r²SCAN+rVV10 single point of a slab in our DFT code, 3 runs (40 to 192 atoms): 96 to 549 s each on 16 vCPUs (Intel Xeon)."]}